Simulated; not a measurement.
{"subject": "Diffusion of Pt in place of Ni, with one Ni vacancy, along the Σ3 (111)[1-10] symmetric tilt boundary of NiAl (CsCl type)", "series": ["Vacancies, alone or with a guest, diffusing along the Σ3 (111)[1-10] symmetric tilt boundary of NiAl (CsCl type), in which the moving element changes", "Diffusion of Pt in place of Ni, with one Ni vacancy, along grain boundaries of NiAl (CsCl type), in which the boundary changes"], "method": "Plane-wave PAW r²SCAN, at a cutoff of 570 eV, with no spin–orbit coupling, zero-point energy, tunnelling or entropy. The periodic cell has 128 sites and one defect, 8.1 Å from its images. Its size is fixed, as are the atoms at its second boundary, 13.6 Å away. The perfect crystal's cell has 128 sites, and meshes that are about as dense. A learned potential proposed the defect's forms and the hops between them, some of several atoms at once, within about 4.5 Å of the boundary. An optimiser of ours then relaxed on r²SCAN's forces the forms that might be lowest, and the forms and saddles of the lowest routes, aiming at 0.03 eV/Å, on 6 k-points and with a Gaussian smearing of 0.25 eV. Those runs had no spin. Hops in which atoms pass from site to site in a ring round the cell, or that take an antisite about half its width from the rest of the defect, were left out. Each relaxed hop was traced from end to end, in steps that move no atom by more than about 1 Å, so a short one may have no points but its ends and its top. No frequencies were calculated. Each energy is a single point on 35 k-points, with a search for lower electronic states, extrapolated from a smearing of 0.15 eV. There the program solves a few k-points and interpolates to the rest, and the search's trials take a coarser mesh. The other methods are such single points on r²SCAN's deciding structures, on 35 k-points, scaled to their own volume of NiAl: PBEsol (360 eV, lengths × 0.9993) and RPBE (360 eV, lengths × 1.0186). Lengths, charges and moments are r²SCAN's. A route is a chain of hops that carries Pt on without end, at least partly along the named direction, and its migration barrier is its highest point over that defect's lowest form. A guest and its vacancy or extra atom travel together, within about half the cell's width, so routes on which they part are left out. Of the host's atoms only Ni was sent from site to site, so forms and routes with antisites weren't sought, though any that turned up count. They could raise or lower the barrier. Each migration barrier counts from the lowest state in its own cell, so where the boundary binds the mover it can have a higher one than the crystal and still carry more.", "known_errors": "In random cases without a gap, a second search, twice as hard and on another potential, changed the easiest direction's value by 0.03 eV on average (2% of the mean value), and by over 0.1 eV in 4 of 32, and the other direction's by 0.02 eV on average (1% of the mean value), and by over 0.1 eV in 3 of 32. In tests, mostly of metals' grain boundaries, a new search in a cell of about twice the area changed the easiest direction's value by 0.15 eV on average (8% of the mean value), and by over 0.1 eV in 7 of 12, and the other direction's by 0.13 eV on average (6% of the mean value), and by over 0.1 eV in 3 of 11. One ordered boundary or interface at 0 K isn't a real one, which is more disordered and has many routes. ", "lab_check": "Too few measurements could be compared to pass or fail our migration barriers in conducting compounds. The mean error of r²SCAN was 1.56 eV for 3 loosely measured activation energies of guests in films of TiN (205% of their size, with all of ours too high). Such measurements disagree widely, and a film may have open gaps between its grains.", "clean_boundary": {"method": "r²SCAN", "crystal": "CsCl type", "sigma": 3, "disorientation_deg": 60.0, "energy_J_m2": 0.834, "excess_volume_A": 0.34, "roomiest_hole_radius_A": 1.94, "roomiest_hole_radius_in_the_bulk_A": 1.6, "repeat_in_coincidence_cells": 1, "found_by": "A search of 665 trials on interatomic potentials, ranked by the learned PET-MAD, varied the grains' slide, the boundary's number of atoms and its repeat, at the crystal's composition. r²SCAN relaxed the lowest candidates, and this is the lowest of those that ended soundly, or the simplest that ties with it."}, "doubts": ["At the boundary a lone Ni vacancy's lowest route passes through antisites in r²SCAN. Those weren't sought systematically beside the guest, so the guest's barrier may be too high, and its values don't compare with that vacancy's.", "Some of these results are doubtful; see the notes after them."], "in_the_perfect_crystal": [{"defect": "Pt in place of Ni, with one Ni vacancy", "searched": {"PET-MAD": {"starts": 20, "forms": 5, "paths": 14}, "r²SCAN": {"forms": 5, "paths": 4}}, "forms": [{"form": "A", "Pt": {"neighbours_A": {"Al": [2.54, 2.54, 2.55, 2.55, 2.55, 2.55, 2.55, 2.55], "Ni": [2.85, 2.85, 2.85, 2.85, 2.85]}, "next_atom_beyond_those_A": 4.05, "Voronoi_volume_A3": 12.7, "from_the_nearest_Ni_site_A": 0.03, "Bader_charge_e": -3.33}, "emptiest_Ni_site_before_it_was_emptied": {"neighbours_A": {"Al": [2.48, 2.48, 2.48, 2.48, 2.48, 2.48, 2.48, 2.48], "Ni": [2.86, 2.86, 2.86, 2.86, 2.86, 2.86]}, "next_atom_beyond_those_A": 4.05, "Voronoi_volume_A3": 11.7}, "nearest_atom_to_that_site_now_A": 2.43, "Pt_to_that_A": 2.89, "over_the_lowest_form_eV": {"r²SCAN": 0.0}}, {"form": "B", "Pt": {"neighbours_A": {"Al": [2.56, 2.56, 2.56, 2.56, 2.56, 2.56, 2.56, 2.56], "Ni": [2.82, 2.82, 2.86, 2.86, 2.86, 2.86]}, "next_atom_beyond_those_A": 4.06, "Voronoi_volume_A3": 12.5, "from_the_nearest_Ni_site_A": 0.0, "Bader_charge_e": -3.06}, "emptiest_Ni_site_before_it_was_emptied": {"neighbours_A": {"Al": [2.48, 2.48, 2.48, 2.48, 2.48, 2.48, 2.48, 2.48], "Ni": [2.86, 2.86, 2.86, 2.86, 2.86, 2.86]}, "next_atom_beyond_those_A": 4.05, "Voronoi_volume_A3": 11.7}, "nearest_atom_to_that_site_now_A": 2.42, "Pt_to_that_A": 5.73, "over_the_lowest_form_eV": {"r²SCAN": 0.07}}, {"form": "C", "Pt": {"neighbours_A": {"Al": [2.55, 2.56, 2.56, 2.56, 2.56, 2.56, 2.57, 2.57], "Ni": [2.85, 2.85, 2.85, 2.85, 2.87, 2.87]}, "next_atom_beyond_those_A": 4.03, "Voronoi_volume_A3": 12.6, "from_the_nearest_Ni_site_A": 0.02, "Bader_charge_e": -3.05}, "emptiest_Ni_site_before_it_was_emptied": {"neighbours_A": {"Al": [2.48, 2.48, 2.48, 2.48, 2.48, 2.48, 2.48, 2.48], "Ni": [2.86, 2.86, 2.86, 2.86, 2.86, 2.86]}, "next_atom_beyond_those_A": 4.05, "Voronoi_volume_A3": 11.7}, "nearest_atom_to_that_site_now_A": 2.39, "Pt_to_that_A": 4.03, "over_the_lowest_form_eV": {"r²SCAN": 0.13}}, {"form": "D", "Pt": {"neighbours_A": {"Al": [2.46, 2.64, 2.64, 2.69, 2.9, 2.97, 2.98], "Ni": [2.6, 2.6, 2.62, 2.64, 2.64, 2.68]}, "next_atom_beyond_those_A": 3.92, "Voronoi_volume_A3": 13.5, "from_the_nearest_Ni_site_A": 2.33}, "antisites": ["Al on Ni, 4.0 Å from the empty site", "Pt on Al, 2.5 Å from the empty site"], "element_of_the_empty_site": "Ni", "emptiest_Ni_site_before_it_was_emptied": {"neighbours_A": {"Al": [2.48, 2.48, 2.48, 2.48, 2.48, 2.48, 2.48, 2.48], "Ni": [2.86, 2.86, 2.86, 2.86, 2.86, 2.86]}, "next_atom_beyond_those_A": 4.05, "Voronoi_volume_A3": 11.7}, "nearest_atom_to_that_site_now_A": 0.06, "Pt_to_that_A": 2.51, "host_atoms_well_off_their_sites": 1, "over_the_lowest_form_eV": {"r²SCAN": 2.11}}], "main_hops": [{"hop": 1, "between_forms": ["C", "D"], "atoms_that_move_A": [["Al", 2.34], ["Pt", 2.32]], "Pt_at_the_top": {"neighbours_A": {"Al": [2.45, 2.45, 2.45, 2.53], "Ni": [2.53, 2.57, 2.57]}, "next_atom_beyond_those_A": 2.89, "Voronoi_volume_A3": 14.2}, "top_over_its_two_ends_eV": {"r²SCAN": [2.54, 0.56]}, "top_over_the_lowest_form_eV": {"r²SCAN": 2.67}}, {"hop": 2, "between_forms": ["D", "D"], "atoms_that_move_A": [["Al", 2.22], ["Al", 2.22]], "Al_at_the_top": {"neighbours_A": {"Pt": [2.44], "Ni": [2.45, 2.51, 2.51], "Al": [2.51, 2.52, 2.65, 2.83, 2.84, 2.84]}, "next_atom_beyond_those_A": 3.3, "Voronoi_volume_A3": 13.8}, "top_over_its_two_ends_eV": {"r²SCAN": [0.87, 0.87]}, "top_over_the_lowest_form_eV": {"r²SCAN": 2.98}}], "lowest_route_in_any_direction": {"hops_in_a_repeat": 7, "repeat_A": 4.04, "highest_hop": 2, "migration_barrier_eV": {"r²SCAN": 2.98, "PBEsol": 2.77, "RPBE": 2.58}}}], "at_the_boundary": [{"defect": "Pt in place of Ni, with one Ni vacancy", "searched": {"PET-MAD": {"starts": 52, "forms": 39, "paths": 91}, "r²SCAN": {"forms": 7, "paths": 5, "further_tops_looked_at": 3}}, "forms": [{"form": "A", "Pt": {"height_A": 0.63, "neighbours_A": {"Al": [2.57, 2.57, 2.57, 2.63, 2.63, 2.63, 2.76, 3.15, 3.15, 3.15], "Ni": [3.03, 3.03, 3.03]}, "next_atom_beyond_those_A": 4.0, "Voronoi_volume_A3": 15.4, "from_the_nearest_Ni_site_A": 0.56, "Bader_charge_e": -3.02}, "emptiest_Ni_site_before_it_was_emptied": {"height_A": 1.18, "neighbours_A": {"Al": [2.34, 2.41, 2.41, 2.41, 2.62, 2.62, 2.62], "Ni": [2.36, 2.72, 2.72, 2.72]}, "next_atom_beyond_those_A": 3.76, "Voronoi_volume_A3": 11.8}, "nearest_atom_to_that_site_now_A": 1.81, "Pt_to_that_A": 1.81, "over_the_lowest_form_eV": {"r²SCAN": 0.0}}, {"form": "B", "Pt": {"height_A": 2.56, "neighbours_A": {"Al": [2.53, 2.53, 2.53, 2.54, 2.59, 2.59, 2.59, 2.64], "Ni": [2.75, 2.75, 2.84, 2.84, 2.93]}, "next_atom_beyond_those_A": 4.05, "Voronoi_volume_A3": 12.8, "from_the_nearest_Ni_site_A": 0.03, "Bader_charge_e": -3.23}, "emptiest_Ni_site_before_it_was_emptied": {"height_A": 1.18, "neighbours_A": {"Al": [2.34, 2.41, 2.41, 2.41, 2.62, 2.62, 2.62], "Ni": [2.36, 2.72, 2.72, 2.72]}, "next_atom_beyond_those_A": 3.76, "Voronoi_volume_A3": 11.8}, "nearest_atom_to_that_site_now_A": 2.13, "Pt_to_that_A": 2.7, "over_the_lowest_form_eV": {"r²SCAN": 0.53}}, {"form": "C", "Pt": {"height_A": 1.16, "neighbours_A": {"Al": [2.44, 2.47, 2.47, 2.47, 2.67, 2.67, 2.68], "Ni": [2.47, 2.78, 2.78]}, "next_atom_beyond_those_A": 3.73, "Voronoi_volume_A3": 13.3, "from_the_nearest_Ni_site_A": 0.03, "Bader_charge_e": -3.31}, "emptiest_Ni_site_before_it_was_emptied": {"height_A": 2.58, "neighbours_A": {"Al": [2.48, 2.48, 2.48, 2.52, 2.52, 2.52, 2.53, 2.58], "Ni": [2.72, 2.72, 2.72, 2.9, 2.9, 2.9]}, "next_atom_beyond_those_A": 4.05, "Voronoi_volume_A3": 11.9}, "nearest_atom_to_that_site_now_A": 2.39, "Pt_to_that_A": 2.75, "over_the_lowest_form_eV": {"r²SCAN": 0.58}}, {"form": "D", "Pt": {"height_A": 2.61, "neighbours_A": {"Al": [2.55, 2.57, 2.57, 2.58, 2.58, 2.59, 2.59, 2.68], "Ni": [2.75, 2.75, 2.76, 2.86, 2.88, 2.89]}, "next_atom_beyond_those_A": 4.05, "Voronoi_volume_A3": 12.7, "from_the_nearest_Ni_site_A": 0.03, "Bader_charge_e": -2.9}, "emptiest_Ni_site_before_it_was_emptied": {"height_A": 2.58, "neighbours_A": {"Al": [2.48, 2.48, 2.48, 2.52, 2.52, 2.52, 2.53, 2.58], "Ni": [2.72, 2.72, 2.72, 2.9, 2.9, 2.9]}, "next_atom_beyond_those_A": 4.05, "Voronoi_volume_A3": 11.9}, "nearest_atom_to_that_site_now_A": 2.38, "Pt_to_that_A": 4.04, "over_the_lowest_form_eV": {"r²SCAN": 0.8}}], "main_hops": [{"hop": 1, "between_forms": ["D", "one that isn't listed"], "atoms_that_move_A": [["Ni", 3.0]], "Ni_at_the_top": {"height_A": 2.77, "neighbours_A": {"Al": [2.25, 2.25, 2.25]}, "next_atom_beyond_those_A": 2.55, "Voronoi_volume_A3": 14.3}, "top_over_the_lowest_form_eV": {"r²SCAN": 2.61}}, {"hop": 2, "between_forms": ["C", "B"], "atoms_that_move_A": [["Pt", 2.72]], "Pt_at_the_top": {"height_A": 1.5, "neighbours_A": {"Al": [2.36, 2.37, 2.38, 2.45], "Ni": [2.71]}, "next_atom_beyond_those_A": 3.07, "Voronoi_volume_A3": 16.1}, "top_over_its_two_ends_eV": {"r²SCAN": [2.06, 2.11]}, "top_over_the_lowest_form_eV": {"r²SCAN": 2.65}}, {"hop": 3, "between_forms": ["D", "B"], "atoms_that_move_A": [["Ni", 2.79]], "Ni_at_the_top": {"height_A": 1.58, "neighbours_A": {"Al": [2.22, 2.28, 2.28, 2.35]}, "next_atom_beyond_those_A": 2.74, "Voronoi_volume_A3": 15.0, "Bader_charge_e": -1.56}, "top_over_its_two_ends_eV": {"r²SCAN": [1.92, 2.18]}, "top_over_the_lowest_form_eV": {"r²SCAN": 2.72}}], "lowest_route_along_[1-10]": {"hops_in_a_repeat": 12, "repeat_A": {"[1-10]": 2.02, "[11-2]": 3.51}, "highest_hop": 3, "migration_barrier_eV": {"r²SCAN": 2.72, "PBEsol": 2.58, "RPBE": 2.31}}, "lowest_route_along_[11-2]": {"hops_in_a_repeat": 12, "repeat_A": {"[1-10]": 2.02, "[11-2]": 3.51}, "highest_hop": 3, "migration_barrier_eV": {"r²SCAN": 2.72, "PBEsol": 2.58, "RPBE": 2.31}}}], "result": {"in the perfect crystal": {"migration_barrier_eV": {"r²SCAN": 2.98, "PBEsol": 2.77, "RPBE": 2.58}}, "along [1-10]": {"migration_barrier_eV": {"r²SCAN": 2.72, "PBEsol": 2.58, "RPBE": 2.31}}, "along [11-2]": {"migration_barrier_eV": {"r²SCAN": 2.72, "PBEsol": 2.58, "RPBE": 2.31}}, "segregation_energy_eV_negative_if_bound": {"r²SCAN": -0.46, "PBEsol": -0.46, "RPBE": -0.4}, "easiest_top_over_the_lowest_state_in_the_perfect_crystal_eV": {"r²SCAN": 2.26, "PBEsol": 2.13, "RPBE": 1.91}, "easiest_direction_less_the_perfect_crystal_eV": {"r²SCAN": -0.27, "PBEsol": -0.19, "RPBE": -0.27}, "agreement": "The methods agree on the sign. In r²SCAN, PBEsol and RPBE the migration barrier is lower along the boundary. They span 0.08 eV, or 30% of the largest.", "with_the_segregation_energy_counted": {"about": "That difference plus the segregation energy is the change in the activation energy of the flux that this defect carries, while it's dilute and in equilibrium with the perfect crystal. A strongly bound one soon fills its sites, and then gains less. Another defect may carry more.", "easiest_direction_less_the_perfect_crystal_eV": {"r²SCAN": -0.72, "PBEsol": -0.64, "RPBE": -0.67}, "agreement": "The methods agree on the sign. In r²SCAN, PBEsol and RPBE that flux has a lower activation energy along the boundary. They span 0.08 eV, or 11% of the largest."}, "log10_rates": {"about": "The common logarithm of (kT/h) exp(−E/kT), per second, with that migration barrier as E. The prefactor is assumed, and entropies and correlation are left out, so it may be off by a few powers of ten. It's for a defect that is already there.", "at_100_C": {"easiest direction": {"r²SCAN": -23.8, "PBEsol": -22.0, "RPBE": -18.3, "spread": 5.5}, "perfect crystal": {"r²SCAN": -27.4, "PBEsol": -24.5, "RPBE": -22.0, "spread": 5.4}}, "at_400_C": {"easiest direction": {"r²SCAN": -7.2, "PBEsol": -6.2, "RPBE": -4.1, "spread": 3.1}, "perfect crystal": {"r²SCAN": -9.2, "PBEsol": -7.6, "RPBE": -6.2, "spread": 3.0}}}}, "structures": {"of": "Pt in place of Ni, with one Ni vacancy, at the boundary, relaxed in r²SCAN", "cell_A": [[8.0999, 0.0, 0.0], [4.05, 7.0148, 0.0], [0.0, 0.0, 27.1272]], "boundary_at_z_A": 13.56, "symbols": "Al Al Al Al Al Al Al Al Al Al Al Al Ni Ni Ni Ni Ni Ni Ni Ni Al Al Al Al Al Al Al Al Al Al Al Al Al Al Al Al Al Al Al Al Al Al Al Al Al Al Al Al Al Al Al Al Al Al Al Al Al Al Al Al Al Al Al Al Al Al Al Al Al Al Al Al Ni Ni Ni Ni Ni Ni Ni Ni Ni Ni Ni Ni Ni Ni Ni Ni Ni Ni Ni Ni Ni Ni Ni Ni Ni Ni Ni Ni Ni Ni Ni Ni Ni Ni Ni Ni Ni Ni Ni Ni Ni Ni Ni Ni Ni Ni Ni Ni Ni Ni Ni Ni Ni Ni Pt", "lowest_form_A": [[1.01, 0.58, 0.0], [3.04, 1.75, 1.76], [3.04, 1.75, 25.37], [3.04, 4.09, 0.0], [5.06, 5.26, 1.76], [5.06, 5.26, 25.37], [5.06, 0.58, 0.0], [7.09, 1.75, 1.76], [7.09, 1.75, 25.37], [7.09, 4.09, 0.0], [9.11, 5.26, 1.76], [9.11, 5.26, 25.37], [5.06, 2.92, 1.18], [5.06, 2.92, 25.95], [7.09, 6.43, 1.18], [7.09, 6.43, 25.95], [9.11, 2.92, 1.18], [9.11, 2.92, 25.95], [11.14, 6.43, 1.18], [11.14, 6.43, 25.95], [5.06, 2.92, 3.54], [1.01, 0.59, 5.13], [3.04, 1.76, 6.81], [5.07, 2.93, 8.48], [1.02, 0.59, 10.18], [3.05, 1.76, 11.87], [5.07, 2.93, 13.58], [2.94, 1.7, 15.18], [1.02, 0.59, 16.98], [5.07, 2.93, 18.64], [3.04, 1.76, 20.3], [1.01, 0.59, 22.0], [5.06, 2.92, 23.59], [7.09, 6.43, 3.53], [3.04, 4.09, 5.13], [5.07, 5.26, 6.82], [7.08, 6.44, 8.47], [3.04, 4.1, 10.04], [5.07, 5.26, 11.87], [7.28, 6.33, 13.58], [5.07, 5.39, 15.18], [3.05, 4.09, 17.09], [7.08, 6.44, 18.67], [5.07, 5.26, 20.3], [3.04, 4.09, 22.0], [7.09, 6.43, 23.6], [9.11, 2.92, 3.53], [5.07, 0.59, 5.13], [7.09, 1.76, 6.82], [9.12, 2.91, 8.47], [5.07, 0.58, 10.04], [7.09, 1.76, 11.87], [9.12, 3.14, 13.58], [7.2, 1.7, 15.18], [5.07, 0.59, 17.09], [9.12, 2.91, 18.67], [7.09, 1.76, 20.3], [5.07, 0.59, 22.0], [9.11, 2.92, 23.6], [11.14, 6.43, 3.53], [7.09, 4.09, 5.13], [9.12, 5.26, 6.76], [11.16, 6.44, 8.47], [7.1, 4.1, 10.04], [9.12, 5.27, 11.71], [10.96, 6.33, 13.58], [9.12, 5.27, 15.42], [7.09, 4.09, 17.09], [11.16, 6.44, 18.67], [9.12, 5.26, 20.36], [7.09, 4.09, 22.0], [11.14, 6.43, 23.6], [1.01, 0.58, 2.59], [3.04, 1.75, 4.3], [5.07, 2.92, 6.01], [1.01, 0.59, 7.62], [3.02, 1.74, 9.35], [5.07, 2.93, 11.01], [5.07, 2.93, 16.12], [3.02, 1.74, 17.74], [1.02, 0.59, 19.52], [5.07, 2.93, 21.11], [3.04, 1.75, 22.82], [1.01, 0.58, 24.54], [3.04, 4.09, 2.59], [5.07, 5.27, 4.31], [7.08, 6.44, 5.99], [3.04, 4.1, 7.6], [5.07, 5.29, 9.35], [7.09, 6.44, 11.0], [3.04, 4.1, 12.37], [3.06, 4.09, 14.77], [7.11, 6.43, 16.17], [5.07, 5.3, 17.74], [3.03, 4.1, 19.53], [7.08, 6.44, 21.15], [5.07, 5.27, 22.82], [3.04, 4.09, 24.54], [5.06, 0.59, 2.59], [7.09, 1.75, 4.31], [9.12, 2.92, 5.99], [5.07, 0.58, 7.6], [7.12, 1.74, 9.35], [9.12, 2.92, 11.0], [5.07, 0.58, 12.37], [5.07, 0.6, 14.77], [9.12, 2.94, 16.17], [7.12, 1.74, 17.74], [5.07, 0.58, 19.53], [9.12, 2.92, 21.15], [7.09, 1.75, 22.82], [5.06, 0.59, 24.54], [7.09, 4.09, 2.59], [9.12, 5.26, 4.29], [11.15, 6.44, 5.99], [7.1, 4.1, 7.6], [9.12, 5.26, 9.18], [11.15, 6.44, 11.0], [7.11, 4.11, 12.37], [7.09, 4.09, 14.77], [11.13, 6.43, 16.17], [9.12, 5.26, 17.91], [7.1, 4.1, 19.52], [11.15, 6.44, 21.15], [9.12, 5.26, 22.83], [7.09, 4.09, 24.54], [1.02, 0.59, 12.94]], "top_of_the_easiest_route_A": [[1.01, 0.58, 0.0], [3.04, 1.75, 1.76], [3.04, 1.75, 25.37], [3.04, 4.09, 0.0], [5.06, 5.26, 1.76], [5.06, 5.26, 25.37], [5.06, 0.58, 0.0], [7.09, 1.75, 1.76], [7.09, 1.75, 25.37], [7.09, 4.09, 0.0], [9.11, 5.26, 1.76], [9.11, 5.26, 25.37], [5.06, 2.92, 1.18], [5.06, 2.92, 25.95], [7.09, 6.43, 1.18], [7.09, 6.43, 25.95], [9.11, 2.92, 1.18], [9.11, 2.92, 25.95], [11.14, 6.43, 1.18], [11.14, 6.43, 25.95], [5.07, 2.91, 3.52], [1.02, 0.56, 5.12], [3.05, 1.71, 6.74], [5.1, 2.89, 8.4], [1.06, 0.5, 10.07], [3.01, 1.54, 11.7], [4.95, 2.89, 13.64], [3.02, 1.86, 15.43], [1.0, 0.66, 17.12], [5.06, 2.99, 18.68], [3.03, 1.8, 20.37], [1.01, 0.62, 22.02], [5.06, 2.94, 23.61], [7.09, 6.42, 3.52], [3.05, 4.07, 5.11], [5.08, 5.22, 6.8], [7.09, 6.38, 8.46], [3.0, 4.08, 10.02], [4.71, 5.28, 11.96], [7.1, 6.7, 13.76], [5.07, 5.34, 15.3], [3.03, 4.16, 17.09], [7.08, 6.48, 18.7], [5.06, 5.31, 20.34], [3.03, 4.13, 22.01], [7.08, 6.45, 23.61], [9.12, 2.91, 3.52], [5.08, 0.56, 5.12], [7.1, 1.71, 6.8], [9.11, 2.86, 8.43], [5.01, 0.5, 10.04], [7.14, 1.81, 11.92], [9.17, 2.89, 13.6], [7.07, 1.87, 15.29], [5.05, 0.66, 17.13], [9.1, 2.99, 18.68], [7.08, 1.8, 20.34], [5.06, 0.62, 22.02], [9.11, 2.94, 23.61], [11.14, 6.42, 3.53], [7.1, 4.07, 5.11], [9.13, 5.23, 6.76], [11.16, 6.4, 8.46], [7.2, 4.05, 10.0], [9.21, 5.2, 11.79], [11.06, 6.52, 13.64], [9.08, 5.33, 15.32], [7.08, 4.17, 17.0], [11.13, 6.49, 18.68], [9.1, 5.31, 20.34], [7.08, 4.13, 22.01], [11.14, 6.45, 23.6], [1.01, 0.58, 2.58], [3.04, 1.73, 4.28], [5.08, 2.89, 5.96], [1.04, 0.52, 7.61], [3.05, 1.74, 9.17], [0.98, 0.55, 12.44], [0.99, 0.68, 14.81], [5.07, 3.02, 16.15], [3.03, 1.82, 17.93], [1.0, 0.64, 19.56], [5.06, 2.97, 21.16], [3.03, 1.78, 22.85], [1.01, 0.59, 24.55], [3.04, 4.09, 2.58], [5.07, 5.24, 4.29], [7.09, 6.39, 5.96], [3.05, 4.03, 7.59], [5.09, 5.2, 9.34], [2.93, 3.87, 12.39], [3.04, 4.2, 14.74], [7.08, 6.51, 16.2], [5.07, 5.32, 17.83], [3.03, 4.14, 19.54], [7.08, 6.47, 21.16], [5.06, 5.28, 22.83], [3.04, 4.1, 24.54], [5.07, 0.58, 2.58], [7.09, 1.74, 4.29], [9.12, 2.89, 5.96], [5.05, 0.54, 7.61], [7.1, 1.72, 9.35], [9.16, 2.82, 10.95], [5.08, 0.54, 12.4], [5.05, 0.68, 14.81], [9.08, 3.02, 16.14], [7.08, 1.84, 17.83], [5.06, 0.64, 19.56], [9.1, 2.97, 21.16], [7.08, 1.78, 22.84], [5.06, 0.59, 24.55], [7.09, 4.09, 2.58], [9.12, 5.24, 4.28], [11.16, 6.39, 6.0], [7.12, 4.06, 7.56], [9.15, 5.22, 9.2], [11.08, 6.5, 10.96], [6.93, 5.28, 11.98], [7.08, 4.18, 14.48], [11.12, 6.51, 16.17], [9.09, 5.32, 17.84], [7.08, 4.14, 19.52], [11.13, 6.48, 21.14], [9.11, 5.28, 22.84], [7.09, 4.1, 24.55], [5.11, 2.95, 11.02]]}, "notes_on_the_results": {"doubts": ["For Pt in place of Ni, with one Ni vacancy, in the perfect crystal: its route in any direction passes a form with an atom on another element's site, and such routes weren't sought systematically."]}, "run_times": ["search for forms and paths on the learned potential PET-MAD, 2 runs (127 atoms): 22 to 799 s each on 16 vCPUs (AMD EPYC 9755, Intel Xeon).", "r²SCAN relaxations of forms, paths and saddles in the DFT code, 10 runs (127 atoms): 9 to 52 s each on one H100.", "force constants on the learned potential PET-MAD, from which DFT's optimiser starts, 7 runs (127 atoms): 43 to 125 s each on 8 vCPUs (AMD EPYC, AMD EPYC 9755, Intel Xeon).", "search for forms and paths on the learned potential PET-MAD, 12 runs (127 atoms): 1 to 148 s each on 8 vCPUs (AMD EPYC, AMD EPYC 9755, Intel Xeon).", "r²SCAN single point, with a search for lower electronic states, in the DFT code, 13 runs (127 atoms): 40 to 74 s each on one H100.", "PBEsol stresses of the perfect crystal, for its lattice, in the DFT code (2 atoms): 5 s on 16 vCPUs (AMD EPYC).", "PBEsol single point, with a search for lower electronic states, in the DFT code, 4 runs (127 atoms): 19 to 32 s each on one H100.", "RPBE stresses of the perfect crystal, for its lattice, in the DFT code (2 atoms): 7 s on 16 vCPUs (AMD EPYC).", "RPBE single point, with a search for lower electronic states, in the DFT code, 5 runs (127 to 128 atoms): 18 to 24 s each on one H100.", "r²SCAN single point, with a search for lower electronic states, in the DFT code, 2 runs (128 atoms): 326 to 455 s each on 16 vCPUs (AMD EPYC, Intel Xeon).", "PBEsol single point, with a search for lower electronic states, in the DFT code, 2 runs (128 atoms): 18 to 24 s each on one H200.", "RPBE single point, with a search for lower electronic states, in the DFT code (128 atoms): 21 s on one H200.", "r²SCAN relaxations of forms, paths and saddles in the DFT code, 5 runs (127 atoms): 262 to 1,046 s each on 8 vCPUs (AMD EPYC 9755)."]}